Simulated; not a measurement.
{"series": "A vacancy at the 1/2⟨110⟩ 60° dislocation in fcc elements", "what_changes": "the host", "about": "These values are gathered from the members' own records, and the series may have further members that aren't given here. A pair of members is compared in the methods that have both. The methods disagree on it if two put it in opposite orders, each by more than any stated margin, and it's otherwise too close to tell if one is within that margin. Signs are counted likewise. A percentage is null where the mean size is within the margin. Agreement between methods doesn't show that they're right.", "quantities": [{"quantity": "the binding energy at the best place found, in eV (positive for attraction)", "methods_and_checks": ["Plane-wave PAW DFT, on periodic arrays of dislocations 1 to 4 nm apart. PBEsol relaxed the structures, or RPBE those of Fe, Co and Ni, and the other methods are single points. This kind of calculation narrowly missed its check against measurements. r²SCAN gave 9 of 13 bindings within a factor of 1.5 (median error 18%), while H in Al, N in Fe, O in Ta and Ag in Al were 36 to 70% too weak. Differences between like cases had 13 of 16 signs right, but a median error of 53%, where 50% was allowed. That covers only the hosts Al, Fe, Ni, Cu, Ag, Ta and W."], "members": [{"member": "Al", "PBEsol": 0.22, "r²SCAN": 0.21, "RPBE": 0.19}, {"member": "Cu"}, {"member": "Rh", "r²SCAN": 0.8}, {"member": "Ir"}, {"member": "Pt", "PBEsol": 0.11, "r²SCAN": 0.08, "RPBE": 0.08}, {"member": "Au", "PBEsol": 0.08, "r²SCAN": 0.04, "RPBE": 0.03}]}]}